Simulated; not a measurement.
{"reaction": "Ir(acac)(CO)2 + BH3 → IrH(CO)2 + BH2OC(CH3)(CHC(CH3)(O))", "what": "Exchange of ligands in the gas: acac on Ir changes places with H on the B of BH3.", "abbreviations": {"acac": "acetylacetonate, C5H7O2"}, "about": "One reaction of two uncharged molecules in the gas. The first is a precursor for atomic layer or chemical vapour deposition, a fragment of one or the product of its earlier exchanges, and the other a co-reactant, etchant, by-product or radical that it may meet. Such reactions run where doses overlap, and are only analogues of those on a surface. The reaction was listed by rule, so the same pair may react faster in another way, and its molecules may never have been made. Each is taken as a monomer, though some, such as BH3 and many of Al's, dimerise. Formulas show which atoms are joined, and no multiple bonds.", "method": {"program": "PySCF 2.15.1, in Gaussian basis sets with density fitting. Elements beyond Kr have scalar-relativistic core potentials, and lighter ones no relativity.", "search": "The learned potential OrbMol-v2 searched each molecule's shapes, conformers and spins. It sought the path from random guesses with the bonds half made, and by drawing the free molecules together, and followed each saddle down on both sides. Isomers of one complex are taken to interconvert freely.", "structures": "The lowest few forms of each molecule and the lowest path's saddles were relaxed in ωB97X-D3(BJ), in def2-TZVP with def2-SVP on C and H. So were that path's intermediates, and the reactants' complex and the deepest one where the potential binds them by over 34 kJ/mol, in one whole spin. That functional also gave the harmonic vibrations (by finite differences), the dipoles, the Mayer bond orders and the Hirshfeld charges, whose free atoms are spherical, spin-restricted Hartree–Fock ones.", "energies": "Single points on those structures in def2-TZVPD, with no counterpoise correction. ωB97M-V is the main method, and each molecule has the spin that is lowest in it. Open shells are unrestricted, and so is a singlet saddle, pair's complex or molecule with a partly filled d shell, where ωB97X-D3(BJ) finds that lower. Those states were tested for stability only in that functional, from which the others start. The d⁰ molecules of Cr, Ru and Os were tested too, unless a doubt says otherwise, but are taken as open shells only where all four functionals prefer that by 8 kJ/mol or more, since exact exchange favours it. Other singlet molecules are restricted and untested. r²SCAN has no exact exchange, and usually puts barriers too low. Spin–orbit coupling is left out, but for the levels of free O, OH and halogen atoms, which are from separate first-order PBE0 runs in our DFT code.", "thermal_terms": "Ideal gases at 1 bar, of rigid rotors with unscaled harmonic vibrations, each in one conformer. The entropy of modes under about 100 cm⁻¹ is damped by Grimme's formula. All the methods share these terms.", "rates": "Transition-state theory from the free reactants over each saddle, with Eckart's tunnelling. That is in series with their meeting, as hard spheres 5 Å across, and with the products' parting, by detailed balance with such a meeting (or for a single product, with its falling apart at kT/h). They're forward rates, in the limit of high pressure, with any complex in a steady state. An error of 10 kJ/mol changes one eightfold at 300 °C. The shared entropies' error can be tenfold too, and isn't in the spread."}, "known_errors": ["Against measurements on small molecules, ωB97M-V missed three of our five marks. Its reaction enthalpies are off by 7 kJ/mol on average (8%) in 27 cases with no transition metal, which passed, and by 20 (24%) in 14 with one, which missed. Its 16 rates of abstraction are off threefold on average, which passed. Its 12 other rates are off twentyfold, and their changes between like cases by 106%, which missed. The worst are its only two of transition metals: Ti(NMe2)4 with NH3 is ten million times too slow, for no known reason, and Fe(CO)4 with H2, which changes spin, 20,000 times too fast. Its 20 activation energies are off by 7 kJ/mol (42%), which missed. In that order CCSD(T), which lacks that Ti case, is off by 6%, 16%, elevenfold, eightfold and 21%. Four more cases have no calculated rate. Nearly all the rates are of silanes and germanes, and none is of Mo, W, Ru, Rh or Ir, nor of an exchange between centres, a silylation, an addition to an oxo or a transfer of O.", "In 47 random cases with a rate, most of them small, a separate search from other random starts gave one over ten times higher in 1 (2%), by 300,000 times, and over ten times lower in 2.", "DFT refines only the potential's lowest saddle for a stage, unless that fails. "], "molecules": {"Ir(acac)(CO)2": {"spin": "singlet", "reacting_bonds": ["Ir–O 2.04 Å, order 0.47; summed over that group's 2 donor atoms, 0.94"], "charges_e": ["Ir +0.09"], "dipole_D": 4.24, "symmetry_number": 2}, "BH3": {"spin": "singlet", "reacting_bonds": ["B–H 1.20 Å, order 0.98"], "charges_e": ["B +0.18"], "dipole_D": 0.0, "symmetry_number": 6}, "IrH(CO)2": {"spin": "singlet", "reacting_bonds": ["Ir–H 1.54 Å, order 0.97"], "charges_e": ["Ir -0.01"], "dipole_D": 1.49, "symmetry_number": 1}, "BH2OC(CH3)(CHC(CH3)(O))": {"spin": "singlet", "reacting_bonds": ["B–O 1.53 Å, order 0.79; summed over that group's 2 donor atoms, 1.58"], "charges_e": ["B +0.06"], "dipole_D": 5.1, "symmetry_number": 1}}, "reaction_enthalpy_at_298_K_kJ_mol": {"ωB97M-V": 8.6, "PW6B95-D3(BJ)": -0.6, "PBE0-D3(BJ)": 1.7, "r²SCAN-D4": 12.9, "range": "13.5 kJ/mol, of values near zero", "signs": "too near zero to tell"}, "of_which_zero_point_kJ_mol": 9.0, "reaction_entropy_at_298_K_J_mol_K": 41.5, "ωB97M-V_reaction_free_energy_at_1_bar_kJ_mol": {"100 °C": -7.5, "200 °C": -12.3, "300 °C": -17.1, "400 °C": -21.9}, "paths": [{"whole_spin": "singlet", "tries": 192, "path": "The lowest found. A lower one may exist.", "stages": [{"saddle_between": "the reactants' complex and an intermediate with both the old and the new bonds, by descents in DFT", "imaginary_mode_cm-1": "118i", "enthalpy_over_the_free_reactants_at_298_K_kJ_mol": {"ωB97M-V": -23.5, "PW6B95-D3(BJ)": -22.5, "PBE0-D3(BJ)": -27.0, "r²SCAN-D4": -24.4, "range": "4.5 kJ/mol, 18% of their mean size", "signs": "agree"}, "of_which_zero_point_kJ_mol": 11.3, "entropy_at_298_K_J_mol_K": -145.0, "parting": ["Ir–O 2.08 Å, order 0.38; summed over that group's 2 donor atoms, 0.63", "B–H 1.25 Å, order 0.84"], "forming": ["Ir–H 2.09 Å, order 0.12", "B–O 1.63 Å, order 0.53"], "charge_on_the_first_reactants_atoms_e": 0.3, "structure_Å": "Ir 0.00 0.00 0.00; C -0.74 -4.19 1.05; H -1.74 -4.43 1.45; H -0.69 -4.46 -0.01; H 0.00 -4.77 1.63; C -0.50 -2.71 1.22; O -0.43 -2.03 0.18; C -0.36 -2.21 2.57; H -0.29 -2.96 3.36; C -0.45 -0.90 2.94; C -0.45 -0.46 4.37; H 0.36 0.28 4.51; H -1.40 0.05 4.57; H -0.32 -1.30 5.07; O -0.59 0.10 2.08; C 0.89 -0.29 -1.57; O 1.45 -0.50 -2.55; C 0.49 1.78 -0.07; O 0.81 2.88 -0.09; B -2.10 0.46 1.59; H -2.03 0.37 0.34; H -2.83 -0.41 2.02; H -2.32 1.59 1.94"}, {"saddle_between": "an intermediate with both the old and the new bonds and the products' complex, by descents on the potential, whose saddle is like this one", "imaginary_mode_cm-1": "285i", "enthalpy_over_the_free_reactants_at_298_K_kJ_mol": {"ωB97M-V": -39.3, "PW6B95-D3(BJ)": -43.4, "PBE0-D3(BJ)": -49.4, "r²SCAN-D4": -45.9, "range": "10.1 kJ/mol, 23% of their mean size", "signs": "agree"}, "of_which_zero_point_kJ_mol": 9.6, "entropy_at_298_K_J_mol_K": -145.7, "parting": ["Ir–O 2.06 Å, order 0.38", "B–H 1.82 Å, order 0.21"], "forming": ["Ir–H 1.63 Å, order 0.68", "B–O 1.47 Å, order 0.89"], "other_bonds_between_the_two": ["Ir–B 2.38 Å, order 0.50"], "charge_on_the_first_reactants_atoms_e": 0.15, "structure_Å": "Ir 0.00 0.00 0.00; C 0.56 -4.57 1.37; H -0.21 -5.29 1.05; H 1.36 -4.60 0.61; H 0.97 -4.87 2.34; C -0.03 -3.18 1.39; O -0.49 -2.84 0.23; C -0.04 -2.46 2.57; H 0.24 -3.04 3.45; C -0.31 -1.09 2.85; C -0.58 -0.70 4.28; H -0.25 0.33 4.46; H -1.67 -0.75 4.44; H -0.10 -1.39 4.99; O -0.31 -0.13 2.03; C 0.02 0.17 -1.83; O 0.01 0.25 -2.97; C 1.94 -0.15 0.14; O 3.06 -0.33 0.18; B -1.53 -1.83 -0.04; H -1.63 -0.01 -0.12; H -1.95 -1.96 -1.16; H -2.30 -1.72 0.88"}], "lowest_complexes_found": [{"what": "the products' complex", "enthalpy_over_the_free_reactants_at_298_K_kJ_mol": {"ωB97M-V": -109.2, "PW6B95-D3(BJ)": -115.0, "PBE0-D3(BJ)": -121.6, "r²SCAN-D4": -113.9, "range": "12.4 kJ/mol, 11% of their mean size", "signs": "agree"}, "entropy_at_298_K_J_mol_K": -141.9, "parting": ["Ir–O 3.19 Å, order 0.00", "B–H 4.38 Å, order 0.03"], "forming": ["Ir–H 1.59 Å, order 0.83", "B–O 1.49 Å, order 0.89; summed over that group's 2 donor atoms, 1.77"], "other_bonds_between_the_two": ["Ir–B 2.79 Å, order 0.15", "Ir–H 1.77 Å, order 0.25"], "charge_on_the_first_reactants_atoms_e": 0.07}, {"what": "an intermediate with both the old and the new bonds", "enthalpy_over_the_free_reactants_at_298_K_kJ_mol": {"ωB97M-V": -56.5, "PW6B95-D3(BJ)": -62.8, "PBE0-D3(BJ)": -74.2, "r²SCAN-D4": -64.2, "range": "17.7 kJ/mol, 27% of their mean size", "signs": "agree"}, "entropy_at_298_K_J_mol_K": -140.1, "parting": ["Ir–O 2.07 Å, order 0.35", "B–H 1.29 Å, order 0.71"], "forming": ["Ir–H 1.90 Å, order 0.27", "B–O 1.48 Å, order 0.78"], "other_bonds_between_the_two": ["Ir–B 2.30 Å, order 0.17", "Ir–H 1.91 Å, order 0.25"], "charge_on_the_first_reactants_atoms_e": 0.16}, {"what": "the reactants' complex", "enthalpy_over_the_free_reactants_at_298_K_kJ_mol": {"ωB97M-V": -54.3, "PW6B95-D3(BJ)": -56.5, "PBE0-D3(BJ)": -63.2, "r²SCAN-D4": -67.0, "range": "12.7 kJ/mol, 21% of their mean size", "signs": "agree"}, "entropy_at_298_K_J_mol_K": -133.8, "parting": ["Ir–O 2.03 Å, order 0.50; summed over that group's 2 donor atoms, 1.00", "B–H 1.21 Å, order 0.96"], "forming": ["Ir–H 2.76 Å, order 0.00", "B–O 3.21 Å, order 0.00"], "other_bonds_between_the_two": ["Ir–B 2.35 Å, order 0.47"], "charge_on_the_first_reactants_atoms_e": 0.35}]}], "rates": {"°C": [100, 200, 300, 400], "log10_rate_constant_cm3_per_molecule_and_s": {"ωB97M-V": [-10.7, -11.3, -11.6, -11.8], "PW6B95-D3(BJ)": [-10.9, -11.4, -11.7, -11.9], "PBE0-D3(BJ)": [-10.3, -10.9, -11.3, -11.5], "r²SCAN-D4": [-10.6, -11.2, -11.5, -11.7], "range": [0.6, 0.5, 0.4, 0.4]}, "ωB97M-V_log10_chance_per_collision": [-1.5, -2.1, -2.5, -2.7], "ωB97M-V_limited_at_300_°C_by": "a saddle", "ωB97M-V_tunnelling_factor_at_the_highest_saddle": [1.0, 1.0, 1.0, 1.0]}, "doubts": ["Some of these results are doubtful; see the notes after them."], "notes_on_the_results": {"doubts": ["Its highest saddle lies below the free reactants in electronic energy, where transition-state theory overstates the rate. No barrier was sought on the way into the complex before it."]}, "run_times": ["search over shapes, conformers and spins, with the learned potential OrbMol-v2, 4 runs (4 to 19 atoms): 12 to 107 s each on 4 vCPUs (AMD EPYC, Intel Xeon).", "ωB97X-D3(BJ) relaxations and vibrations, and single points in four functionals, in PySCF, 2 runs (6 to 19 atoms): 769 to 1,615 s each on 16 vCPUs (AMD EPYC).", "ωB97X-D3(BJ) relaxations and vibrations, and single points in four functionals, in PySCF (4 atoms): 14 s on 4 vCPUs (AMD EPYC).", "ωB97X-D3(BJ) relaxations and vibrations, and single points in four functionals, in PySCF (17 atoms): 438 s on 8 vCPUs (AMD EPYC).", "search for a reaction's path, with the learned potential OrbMol-v2, 2 runs (23 atoms): 1,202 to 1,584 s each on 16 vCPUs (AMD EPYC).", "ωB97X-D3(BJ) saddle search and vibrations, and single points in four functionals, in PySCF, 2 runs (23 atoms): 1,623 to 5,431 s each on 16 vCPUs (AMD EPYC, Intel Xeon).", "ωB97X-D3(BJ) relaxation of a complex, its vibrations, and single points in four functionals, in PySCF, 3 runs (23 atoms): 1,984 to 3,205 s each on 16 vCPUs (AMD EPYC)."]}